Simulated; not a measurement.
{"material": "Fm-3m SrSe(100) on P2₁/c TaON(100)", "family": "junctions of semiconductors and insulators", "design": {"substrate": "TaON", "film": "SrSe", "fit": 1}, "method": "One abrupt interface between two stoichiometric slabs in vacuum, at 0 K, with the film strained to the substrate. Indices are on the axes of each space group's standard setting. Each crystal was relaxed beforehand in r²SCAN+rVV10 in VASP. The learned potential PET-MAD ranked its faces and endings, and with D3 chose the arrangement, and but for magnetic metals and some other magnets set the film's thinning and inner displacements and each slab's far face, which DFT holds as they are. r²SCAN+rVV10 in our DFT code (PAW, 480 eV, dipole correction) relaxed up to 6 Å on each side of the interface, and the same atoms of each slab alone, for up to three pairs of endings. The values are those of the pair with the highest work of separation less the cost of its two cuts, which is the potential's less what the bare slabs gain in DFT. Band edges are those of the unstrained bulk crystals in HSE06, plus any spin–orbit shift from r²SCAN in VASP, lined up by the atoms' potentials in each slab's middle, and followed to the interface along any field there.", "check_against_measurements": {"summary": "The valence offsets were compared with published measurements on 103 pairs, whatever face was measured, and the conduction offsets on 40, many of them derived from measured gaps. They were 0.91 and 0.93 eV off (root mean square). Half of the valence offsets were within 0.38 eV, but 19 missed by over 1 eV, and the worst by 3.9 eV. Sorted afterwards, those with a face that is said to be made neutral by a partly filled plane, or with a warning of a field, did no better than predicting no change, and those with a gap of over 6 eV were about 1.2 eV off. The work and the dipole are unchecked. About a fifth of the library was added after this comparison: most of its magnets, ordered alloys and semimetals, every crystal of over 24 atoms, and those with Pr, Nd or a noble gas.", "properties": {"valence offset": {"bar": "missed, with a mean error in a change of 0.92 eV, against a bar of 0.35 and 1.76 for predicting no change", "least_change_taken_as_resolved": "0.95 eV"}, "conduction offset": {"bar": "missed, with a mean error in a change of 0.70 eV, against a bar of 0.35 and 1.42 for predicting no change", "least_change_taken_as_resolved": "0.95 eV"}}}, "known_limit": "Our DFT code often warns that a k-mesh, which is shifted off Γ, lacks the crystal's symmetry. For 107 bulk crystals with that warning, the HSE06 gaps were within 0.1 eV of VASP's. Its effect on the slabs is untested.", "warnings": ["Nothing tests how far the two crystals would react in time, or whether this interface could be grown. Other faces, endings or oxygen contents can give very different values."], "substrate": {"formula": "TaON", "space_group": "P2_1/c", "lattice_lengths_A": [4.957, 5.031, 5.174], "face": "(100)", "cells_in_the_ending": 1, "outer_planes_before_relaxing": "O₂, Ta₂ at 1.1 Å, N₂ at 1.9 Å, N₂ at 2.4 Å", "on_the_relaxed_bare_face": "each element's outermost atom lies at a depth of 0.0 Å for O, 1.1 Å for Ta and 1.7 Å for N", "hse06_gap_eV": 3.08, "r2scan_rvv10_gap_without_spin_orbit_coupling_eV": 2.31, "spin_orbit_coupling_included": true, "bare_ionisation_energy_eV": 7.83, "bare_electron_affinity_eV": 4.75}, "film": {"formula": "SrSe", "space_group": "Fm-3m", "lattice_lengths_A": [6.251, 6.251, 6.251], "face": "(100)", "cells_in_the_ending": 1, "outer_planes_before_relaxing": "SrSe, SrSe at 3.1 Å", "on_the_relaxed_bare_face": "each element's outermost atom lies at a depth of 0.0 Å for Se and 0.1 Å for Sr", "note": "The lattice lengths are the unstrained crystal's, and the bare levels the strained film's.", "hse06_gap_eV": 2.94, "r2scan_rvv10_gap_without_spin_orbit_coupling_eV": 2.6, "spin_orbit_coupling_included": true, "bare_ionisation_energy_eV": 5.03, "bare_electron_affinity_eV": 2.1}, "fit": "5 cells of SrSe(100) on 4 of TaON(100), with [031] along [010], in 104.1 Å² and 252 atoms; the film is strained by +4.7% and +1.8% in the plane and −0.9% along its normal", "values": {"valence_offset_eV": 1.55, "conduction_offset_eV": 1.41, "work_of_separation_J_per_m2": 0.61, "shortest_distance_across_A": 2.44, "interface_dipole_eV": -1.25, "alignment": "staggered (type II), with the lower conduction edge in TaON and the higher valence edge in SrSe"}, "standard_errors": {}, "definitions": {"valence_offset_eV": "The film's valence edge less the substrate's.", "conduction_offset_eV": "The film's conduction edge less the substrate's.", "work_of_separation_J_per_m2": "The energy to part the interface into two relaxed slabs, with the film still strained.", "shortest_distance_across_A": "The shortest distance between an atom of the substrate and one of the film.", "interface_dipole_eV": "How far joining raises the film's levels against the substrate's, from where a common vacuum level puts them."}, "search": ["the learned potential PET-MAD, with D3's dispersion, relaxed 32 placings, and has a work of separation of 0.67 J/m² for this one", "TaON ends, before relaxing and in one cell of its face, in O₂, Ta₂ at 1.1 Å, N₂ at 1.9 Å, N₂ at 2.4 Å", "SrSe ends, before relaxing and in one cell of its face, in SrSe, SrSe at 3.1 Å"], "other_endings": [], "bonding": "shortest distance across 2.44 Å (Sr–O, the film's atom first); contacts within 1.17 times their covalent radii and 0.7 Å of both atoms' shortest: Sr–O 7.7 per nm² at 2.44–2.81 Å, Se–Ta 2.9 per nm² at 2.90–3.28 Å", "structure": {"cell_A": [[10.063, 0.0, 0.0], [0.0, 10.348, 0.0], [0.0, 0.0, 50.4]], "symbols": "O O Ta Ta N N N N Ta Ta O O O O Ta Ta N N N N Ta Ta O O O O Ta Ta N N N N Ta Ta O O O O Ta Ta N N N N Ta Ta O O O O Ta Ta N N N N Ta Ta O O O O Ta Ta N N N N Ta Ta O O O O Ta Ta N N N N Ta Ta O O O O Ta Ta N N N N Ta Ta O O O O Ta Ta N N N N Ta Ta O O O O Ta Ta N N N N Ta Ta O O O O Ta Ta N N N N Ta Ta O O O O Ta Ta N N N N Ta Ta O O O O Ta Ta N N N N Ta Ta O O O O Ta Ta N N N N Ta Ta O O O O Ta Ta N N N N Ta Ta O O O O Ta Ta N N N N Ta Ta O O Sr Se Sr Se Sr Se Sr Se Sr Se Sr Se Sr Se Sr Se Sr Se Sr Se Sr Se Sr Se Sr Se Sr Se Sr Se Sr Se Sr Se Sr Se Sr Se Sr Se Sr Se Sr Se Sr Se Sr Se Sr Se Sr Se Sr Se Sr Se Sr Se Sr Se", "substrate_atoms": 192, "positions_from_the_learned_potential_A": [[1.17, 0.21, 6.83], [1.35, 2.8, 6.83], [0.36, 3.99, 7.97], [2.16, 1.4, 7.97], [3.77, 0.17, 8.56], [3.78, 2.76, 8.56], [1.29, 0.06, 9.32], [1.22, 2.64, 9.32], [4.75, 1.4, 9.93], [2.79, 3.99, 9.93], [4.15, 4.88, 11.06], [3.4, 2.29, 11.06], [0.86, 1.37, 11.71], [1.66, 3.96, 11.71], [0.22, 4.83, 12.81], [2.29, 2.24, 12.81], [3.74, 1.0, 13.54], [3.81, 3.58, 13.54], [1.29, 0.89, 14.1], [1.23, 3.47, 14.1], [4.81, 2.23, 14.84], [2.74, 4.81, 14.84], [4.17, 0.5, 15.96], [3.38, 3.08, 15.96], [0.86, 2.21, 16.58], [1.65, 4.8, 16.58], [0.22, 0.48, 17.7], [2.29, 3.06, 17.7], [3.74, 1.82, 18.43], [3.81, 4.41, 18.43], [1.29, 1.71, 18.99], [1.23, 4.3, 18.99], [4.81, 3.05, 19.72], [2.74, 0.46, 19.72], [4.19, 1.32, 20.83], [3.36, 3.91, 20.85], [0.87, 3.01, 21.5], [1.64, 0.43, 21.5], [0.27, 1.33, 22.61], [2.21, 3.89, 22.64], [3.7, 2.6, 23.24], [3.8, 0.03, 23.21], [1.21, 2.55, 24.01], [1.24, 5.13, 24.07], [4.67, 3.87, 24.54], [2.84, 1.26, 24.58], [3.57, 2.61, 25.74], [3.83, 5.13, 25.72], [1.17, 5.38, 6.83], [1.35, 7.97, 6.83], [0.36, 9.16, 7.97], [2.16, 6.58, 7.97], [3.77, 5.35, 8.56], [3.78, 7.93, 8.56], [1.29, 5.23, 9.32], [1.22, 7.82, 9.32], [4.75, 6.57, 9.93], [2.79, 9.16, 9.93], [4.15, 10.05, 11.06], [3.4, 7.46, 11.06], [0.86, 6.55, 11.71], [1.66, 9.13, 11.71], [0.22, 10.0, 12.81], [2.29, 7.42, 12.81], [3.74, 6.17, 13.54], [3.81, 8.76, 13.54], [1.29, 6.06, 14.1], [1.23, 8.65, 14.1], [4.81, 7.4, 14.84], [2.74, 9.99, 14.84], [4.17, 5.67, 15.96], [3.38, 8.26, 15.96], [0.86, 7.38, 16.58], [1.65, 9.97, 16.58], [0.22, 5.65, 17.7], [2.29, 8.24, 17.7], [3.74, 6.99, 18.43], [3.81, 9.58, 18.43], [1.29, 6.88, 18.99], [1.23, 9.47, 18.99], [4.81, 8.22, 19.72], [2.74, 5.64, 19.72], [4.19, 6.49, 20.83], [3.37, 9.08, 20.83], [0.88, 8.18, 21.49], [1.63, 5.59, 21.53], [0.28, 6.5, 22.64], [2.26, 9.06, 22.59], [3.76, 7.78, 23.2], [3.79, 5.2, 23.23], [1.32, 7.73, 23.96], [1.27, 10.3, 23.99], [4.74, 9.06, 24.48], [2.9, 6.48, 24.57], [3.86, 7.77, 25.7], [3.95, 10.35, 25.71], [6.2, 0.21, 6.83], [6.38, 2.8, 6.83], [5.39, 3.99, 7.97], [7.19, 1.4, 7.97], [8.8, 0.17, 8.56], [8.81, 2.76, 8.56], [6.33, 0.06, 9.32], [6.25, 2.64, 9.32], [9.79, 1.4, 9.93], [7.82, 3.99, 9.93], [9.18, 4.88, 11.06], [8.43, 2.29, 11.06], [5.89, 1.37, 11.71], [6.69, 3.96, 11.71], [5.26, 4.83, 12.81], [7.32, 2.24, 12.81], [8.77, 1.0, 13.54], [8.84, 3.58, 13.54], [6.32, 0.89, 14.1], [6.26, 3.47, 14.1], [9.84, 2.23, 14.84], [7.77, 4.81, 14.84], [9.2, 0.5, 15.96], [8.41, 3.08, 15.96], [5.9, 2.21, 16.58], [6.68, 4.8, 16.58], [5.26, 0.48, 17.7], [7.32, 3.06, 17.7], [8.77, 1.82, 18.43], [8.84, 4.41, 18.43], [6.32, 1.71, 18.99], [6.26, 4.3, 18.99], [9.84, 3.05, 19.72], [7.77, 0.46, 19.72], [9.2, 1.36, 20.85], [8.41, 3.94, 20.86], [5.9, 3.02, 21.5], [6.68, 0.43, 21.48], [5.29, 1.31, 22.58], [7.27, 3.92, 22.6], [8.76, 2.69, 23.28], [8.86, 0.09, 23.24], [6.26, 2.54, 23.97], [6.25, 5.14, 23.94], [9.67, 3.91, 24.66], [7.85, 1.3, 24.52], [8.83, 2.42, 25.76], [8.36, 5.01, 25.73], [6.2, 5.38, 6.83], [6.38, 7.97, 6.83], [5.39, 9.16, 7.97], [7.19, 6.58, 7.97], [8.8, 5.35, 8.56], [8.81, 7.93, 8.56], [6.33, 5.23, 9.32], [6.25, 7.82, 9.32], [9.79, 6.57, 9.93], [7.82, 9.16, 9.93], [9.18, 10.05, 11.06], [8.43, 7.46, 11.06], [5.89, 6.55, 11.71], [6.69, 9.13, 11.71], [5.26, 10.0, 12.81], [7.32, 7.42, 12.81], [8.77, 6.17, 13.54], [8.84, 8.76, 13.54], [6.32, 6.06, 14.1], [6.26, 8.65, 14.1], [9.84, 7.4, 14.84], [7.77, 9.99, 14.84], [9.2, 5.67, 15.96], [8.41, 8.26, 15.96], [5.9, 7.38, 16.58], [6.68, 9.97, 16.58], [5.26, 5.65, 17.7], [7.32, 8.24, 17.7], [8.77, 6.99, 18.43], [8.84, 9.58, 18.43], [6.32, 6.88, 18.99], [6.26, 9.47, 18.99], [9.84, 8.22, 19.72], [7.77, 5.64, 19.72], [9.2, 6.52, 20.86], [8.41, 9.11, 20.84], [5.92, 8.18, 21.49], [6.68, 5.6, 21.48], [5.31, 6.47, 22.59], [7.31, 9.08, 22.58], [8.8, 7.87, 23.26], [8.85, 5.27, 23.3], [6.32, 7.72, 23.97], [6.3, 10.31, 23.92], [9.77, 9.1, 24.59], [7.89, 6.52, 24.59], [9.21, 7.53, 25.69], [8.65, 10.21, 25.72], [5.6, 2.12, 43.49], [6.6, 5.22, 43.57], [6.61, 5.23, 40.48], [5.59, 2.12, 40.46], [5.59, 2.12, 37.37], [6.6, 5.23, 37.37], [6.6, 5.23, 34.28], [5.59, 2.12, 34.28], [5.64, 2.11, 31.08], [6.65, 5.19, 31.22], [6.82, 5.14, 28.12], [5.8, 2.22, 28.02], [7.61, 8.33, 43.49], [8.61, 1.09, 43.57], [8.62, 1.09, 40.48], [7.61, 8.33, 40.46], [7.61, 8.33, 37.37], [8.61, 1.09, 37.37], [8.61, 1.09, 34.28], [7.61, 8.33, 34.28], [7.54, 8.33, 31.11], [8.63, 1.08, 31.19], [8.7, 1.13, 27.98], [7.31, 8.2, 28.1], [1.57, 0.05, 43.49], [2.58, 3.16, 43.57], [2.58, 3.16, 40.48], [1.57, 0.05, 40.46], [1.57, 0.05, 37.37], [2.57, 3.16, 37.37], [2.57, 3.16, 34.28], [1.57, 0.05, 34.28], [1.55, 0.06, 31.07], [2.64, 3.11, 31.21], [2.82, 3.35, 28.0], [1.46, 10.35, 27.92], [3.58, 6.26, 43.49], [4.59, 9.36, 43.57], [4.6, 9.37, 40.48], [3.58, 6.26, 40.46], [3.58, 6.26, 37.37], [4.59, 9.37, 37.37], [4.59, 9.37, 34.28], [3.58, 6.26, 34.28], [3.58, 6.27, 31.23], [4.55, 9.4, 31.21], [4.34, 9.21, 28.02], [3.31, 6.33, 28.4], [9.62, 4.19, 43.49], [0.56, 7.29, 43.57], [0.57, 7.3, 40.48], [9.62, 4.19, 40.46], [9.62, 4.19, 37.37], [0.56, 7.3, 37.37], [0.56, 7.3, 34.28], [9.62, 4.19, 34.28], [9.71, 4.18, 31.14], [0.48, 7.34, 31.24], [0.34, 7.31, 28.1], [9.92, 4.2, 28.15]], "relaxed_positions_A": [[1.17, 0.21, 6.83], [1.35, 2.8, 6.83], [0.36, 3.99, 7.97], [2.16, 1.4, 7.97], [3.77, 0.17, 8.56], [3.78, 2.76, 8.56], [1.29, 0.06, 9.32], [1.22, 2.64, 9.32], [4.75, 1.4, 9.93], [2.79, 3.99, 9.93], [4.15, 4.88, 11.06], [3.4, 2.29, 11.06], [0.86, 1.37, 11.71], [1.66, 3.96, 11.71], [0.22, 4.83, 12.81], [2.29, 2.24, 12.81], [3.74, 1.0, 13.54], [3.81, 3.58, 13.54], [1.29, 0.89, 14.1], [1.23, 3.47, 14.1], [4.81, 2.23, 14.84], [2.74, 4.81, 14.84], [4.17, 0.5, 15.96], [3.38, 3.08, 15.96], [0.86, 2.21, 16.58], [1.65, 4.8, 16.58], [0.22, 0.48, 17.7], [2.29, 3.06, 17.7], [3.74, 1.82, 18.43], [3.81, 4.41, 18.43], [1.29, 1.71, 18.99], [1.23, 4.3, 18.99], [4.81, 3.05, 19.72], [2.74, 0.46, 19.72], [4.19, 1.31, 20.82], [3.36, 3.9, 20.85], [0.87, 3.03, 21.48], [1.64, 0.44, 21.45], [0.27, 1.33, 22.59], [2.21, 3.89, 22.65], [3.69, 2.59, 23.23], [3.78, 0.04, 23.18], [1.21, 2.55, 23.99], [1.24, 5.14, 24.09], [4.67, 3.86, 24.54], [2.81, 1.24, 24.59], [3.53, 2.64, 25.71], [3.91, 5.15, 25.75], [1.17, 5.38, 6.83], [1.35, 7.97, 6.83], [0.36, 9.16, 7.97], [2.16, 6.58, 7.97], [3.77, 5.35, 8.56], [3.78, 7.93, 8.56], [1.29, 5.23, 9.32], [1.22, 7.82, 9.32], [4.75, 6.57, 9.93], [2.79, 9.16, 9.93], [4.15, 10.05, 11.06], [3.4, 7.46, 11.06], [0.86, 6.55, 11.71], [1.66, 9.13, 11.71], [0.22, 10.0, 12.81], [2.29, 7.42, 12.81], [3.74, 6.17, 13.54], [3.81, 8.76, 13.54], [1.29, 6.06, 14.1], [1.23, 8.65, 14.1], [4.81, 7.4, 14.84], [2.74, 9.99, 14.84], [4.17, 5.67, 15.96], [3.38, 8.26, 15.96], [0.86, 7.38, 16.58], [1.65, 9.97, 16.58], [0.22, 5.65, 17.7], [2.29, 8.24, 17.7], [3.74, 6.99, 18.43], [3.81, 9.58, 18.43], [1.29, 6.88, 18.99], [1.23, 9.47, 18.99], [4.81, 8.22, 19.72], [2.74, 5.64, 19.72], [4.18, 6.47, 20.83], [3.37, 9.06, 20.83], [0.87, 8.18, 21.48], [1.63, 5.6, 21.53], [0.28, 6.5, 22.66], [2.26, 9.04, 22.58], [3.76, 7.77, 23.19], [3.77, 5.21, 23.26], [1.35, 7.74, 23.98], [1.27, 10.31, 23.89], [4.77, 9.08, 24.44], [2.92, 6.51, 24.62], [3.95, 7.8, 25.68], [4.05, 10.4, 25.67], [6.2, 0.21, 6.83], [6.38, 2.8, 6.83], [5.39, 3.99, 7.97], [7.19, 1.4, 7.97], [8.8, 0.17, 8.56], [8.81, 2.76, 8.56], [6.33, 0.06, 9.32], [6.25, 2.64, 9.32], [9.79, 1.4, 9.93], [7.82, 3.99, 9.93], [9.18, 4.88, 11.06], [8.43, 2.29, 11.06], [5.89, 1.37, 11.71], [6.69, 3.96, 11.71], [5.26, 4.83, 12.81], [7.32, 2.24, 12.81], [8.77, 1.0, 13.54], [8.84, 3.58, 13.54], [6.32, 0.89, 14.1], [6.26, 3.47, 14.1], [9.84, 2.23, 14.84], [7.77, 4.81, 14.84], [9.2, 0.5, 15.96], [8.41, 3.08, 15.96], [5.9, 2.21, 16.58], [6.68, 4.8, 16.58], [5.26, 0.48, 17.7], [7.32, 3.06, 17.7], [8.77, 1.82, 18.43], [8.84, 4.41, 18.43], [6.32, 1.71, 18.99], [6.26, 4.3, 18.99], [9.84, 3.05, 19.72], [7.77, 0.46, 19.72], [9.2, 1.34, 20.84], [8.41, 3.93, 20.85], [5.9, 3.03, 21.48], [6.69, 0.45, 21.46], [5.26, 1.31, 22.56], [7.28, 3.92, 22.6], [8.76, 2.7, 23.27], [8.88, 0.08, 23.25], [6.25, 2.56, 23.94], [6.24, 5.15, 23.92], [9.66, 3.93, 24.7], [7.81, 1.33, 24.49], [8.81, 2.38, 25.74], [8.32, 5.0, 25.71], [6.2, 5.38, 6.83], [6.38, 7.97, 6.83], [5.39, 9.16, 7.97], [7.19, 6.58, 7.97], [8.8, 5.35, 8.56], [8.81, 7.93, 8.56], [6.33, 5.23, 9.32], [6.25, 7.82, 9.32], [9.79, 6.57, 9.93], [7.82, 9.16, 9.93], [9.18, 10.05, 11.06], [8.43, 7.46, 11.06], [5.89, 6.55, 11.71], [6.69, 9.13, 11.71], [5.26, 10.0, 12.81], [7.32, 7.42, 12.81], [8.77, 6.17, 13.54], [8.84, 8.76, 13.54], [6.32, 6.06, 14.1], [6.26, 8.65, 14.1], [9.84, 7.4, 14.84], [7.77, 9.99, 14.84], [9.2, 5.67, 15.96], [8.41, 8.26, 15.96], [5.9, 7.38, 16.58], [6.68, 9.97, 16.58], [5.26, 5.65, 17.7], [7.32, 8.24, 17.7], [8.77, 6.99, 18.43], [8.84, 9.58, 18.43], [6.32, 6.88, 18.99], [6.26, 9.47, 18.99], [9.84, 8.22, 19.72], [7.77, 5.64, 19.72], [9.19, 6.51, 20.86], [8.42, 9.1, 20.84], [5.92, 8.19, 21.47], [6.69, 5.61, 21.46], [5.29, 6.46, 22.58], [7.35, 9.07, 22.57], [8.83, 7.88, 23.28], [8.85, 5.26, 23.31], [6.34, 7.74, 23.93], [6.29, 10.32, 23.86], [9.8, 9.18, 24.7], [7.9, 6.58, 24.59], [9.21, 7.51, 25.69], [8.44, 10.16, 25.67], [5.56, 2.09, 43.33], [6.56, 5.19, 43.42], [6.57, 5.2, 40.33], [5.55, 2.09, 40.31], [5.55, 2.09, 37.22], [6.56, 5.2, 37.22], [6.56, 5.2, 34.12], [5.55, 2.09, 34.12], [5.6, 2.09, 30.98], [6.61, 5.15, 31.02], [6.9, 5.03, 27.93], [5.79, 2.2, 27.84], [7.57, 8.3, 43.33], [8.57, 1.05, 43.42], [8.58, 1.06, 40.33], [7.57, 8.3, 40.31], [7.57, 8.3, 37.22], [8.57, 1.06, 37.22], [8.57, 1.06, 34.12], [7.57, 8.3, 34.12], [7.47, 8.28, 31.0], [8.63, 1.03, 31.0], [8.65, 1.06, 27.88], [7.16, 8.08, 27.94], [1.53, 0.02, 43.33], [2.54, 3.12, 43.42], [2.54, 3.13, 40.33], [1.53, 0.02, 40.31], [1.53, 0.02, 37.22], [2.53, 3.13, 37.22], [2.53, 3.13, 34.12], [1.53, 0.02, 34.12], [1.51, 0.01, 31.09], [2.6, 3.06, 31.0], [2.92, 3.59, 27.87], [1.25, 10.09, 26.99], [3.54, 6.23, 43.33], [4.55, 9.33, 43.42], [4.56, 9.34, 40.33], [3.54, 6.23, 40.31], [3.54, 6.23, 37.22], [4.55, 9.34, 37.22], [4.55, 9.34, 34.12], [3.54, 6.23, 34.12], [3.53, 6.27, 31.1], [4.48, 9.41, 31.03], [4.29, 9.22, 27.89], [3.08, 6.51, 28.27], [9.58, 4.16, 43.33], [0.52, 7.26, 43.42], [0.53, 7.27, 40.33], [9.58, 4.16, 40.31], [9.58, 4.16, 37.22], [0.52, 7.27, 37.22], [0.52, 7.27, 34.12], [9.58, 4.16, 34.12], [9.68, 4.14, 31.02], [0.41, 7.34, 31.07], [0.21, 7.22, 27.97], [10.01, 4.08, 27.96]], "largest_force_eV_per_A": 0.049}, "run_times": ["structure search with the learned potential PET-MAD and D3 (252 atoms): 470 s on 16 vCPUs (AMD EPYC).", "r²SCAN+rVV10 potentials and edges of a bulk crystal in our DFT code, 2 runs (2 to 12 atoms): 6 to 7 s each on 16 vCPUs (AMD EPYC, Intel Xeon).", "HSE06 band edges of a bulk crystal in our DFT code, 2 runs (2 to 12 atoms): 6 to 8 s each on 16 vCPUs (AMD EPYC).", "r²SCAN+rVV10 relaxation of a slab in our DFT code, 3 runs (60 to 252 atoms): 64 to 1,255 s each on 16 vCPUs (AMD EPYC, Intel Xeon).", "r²SCAN+rVV10 single point of a slab in our DFT code, 3 runs (60 to 252 atoms): 47 to 287 s each on 16 vCPUs (AMD EPYC, Intel Xeon)."]}